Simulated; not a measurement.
{"property": "nucleation of a metal on a surface: a small cluster, flat against heaped", "metal": "Nb", "atoms": 2, "substrate": "Ti(0001)", "series": ["Nb clusters on Ti(0001), by the number of atoms", "Clusters of 2 atoms on Ti(0001), by the metal", "Clusters of 2 Nb atoms, by the substrate"], "slab": "The slab was cut from the bulk crystal, and its lowest 32 atoms are held. Its cell has 64 atoms.", "method": "Plane-wave PAW DFT, with a dipole correction, a 3×3 k-mesh and 0.15 eV of Gaussian smearing, from which the energies are extrapolated to none. PBEsol (cutoff 420 eV) chose the structures. r²SCAN+rVV10 (450 eV) and RPBE (420 eV) relaxed those again wherever they give a value, with no wider search. Each of these has its own lattice constant, with r²SCAN+rVV10's c/a. In the DFT code each final energy had a search for lower electronic states with collinear spins, which doesn't try every magnetic order. There is no spin–orbit, zero-point or thermal term, and no vibrations were calculated. The free atom is in each method's lowest state, which needn't be the real atom's.", "search": "The learned potentials PET-MAD-S v1.6.0 and PET-OMat-S v1.0.0 (with D3) relaxed 200 random, grown and altered starts, and any that split or came within 4.3 Å of its periodic image was dropped. PBEsol at 420 eV on a 2×2 k-mesh shifted off Γ began to relax 6 of their low structures, and went on with 4, of which 2 had the full settings. A potential also chose some of the relaxations' steps, but every structure here ends on DFT's own forces (at most 0.06 eV/Å, or 0.08 in the other relaxed methods).", "definitions": "A cluster is heaped if an atom sits on top of others, or stands over 1.2 Å above one and clearly further from the slab, so an upright one counts. Any other is called flat, and can be tilted, puckered or even three-dimensional. Either may be a saddle. One under which a bond of the slab has parted counts apart, as reacted. Reactions, alloying and defects weren't searched for. But for their difference, the energies are of the lower of flat and heaped, and a positive binding is a gain.", "known_errors": "This method missed our own marks against measurements. In r²SCAN+rVV10, dimers' binding on metals had a median error of 47% (0.09 eV; always guessing the measured median gives 34%), too strong in 6 of 14, with the right sign in 10 of 11 changes over 0.1 eV. Lone atoms' binding, nearly all on metals, had a median error of 26% (0.53 eV; always guessing the measured median gives 15%), too strong in 21 of 26, with the right sign in 48 of 62 changes over 0.1 eV. Whether the flat cluster of six is the lower gave the observed wetting in 50 of 59 pairs, and wrongly said 'wets' in 9 and 'does not wet' in 0, while guessing that metals alone are wetted gets 50. No nitride, silica or passivated face was among these. A search of twice the effort from another seed, on 25 random pairs of this sort, ended over 0.1 eV lower for 8 of 129 structures and as much higher for 1 (by at most 1.2 eV, or 11% of that one's binding against free atoms). It found 6 forms that the first hadn't, and missed 3. With a denser mesh (and a metal one layer thicker) or a wider sheet, the binding per atom of 12 clusters of four against free atoms moved by at most 0.09 eV (2%). Heaped less flat moved by at most 0.11 eV (10% of its mean size), but for one case whose new search missed the lowest heap, by 2.0 eV.", "doubts": ["Some of these results are doubtful; see the notes after them."], "energies_eV": {"binding per atom, against lone adatoms": {"PBEsol": 0.54, "r²SCAN+rVV10": 0.35, "RPBE": 0.49}, "binding of the last atom, against a lone adatom": {"PBEsol": 1.07, "r²SCAN+rVV10": 0.69, "RPBE": 0.98}, "energy per atom over the bulk metal": {"PBEsol": 1.05, "r²SCAN+rVV10": 1.22, "RPBE": 0.93}, "binding per atom, against free atoms": {"PBEsol": 6.65, "r²SCAN+rVV10": 5.54, "RPBE": 5.45}}, "agreement_on_the_sign": {"binding per atom, against lone adatoms": "all 3 methods agree"}, "forms_not_found": {"heaped": "The potentials' search gave no heaped structure, so DFT tried none."}, "structures_in_PBEsol": {"surface_cell_ang": [[11.6, 0.0], [5.8, 10.05]], "flat": {"shape": "a line", "raised_atoms": 0, "distances_between_neighbours_ang": [2.33], "each_atom's_nearest_in_the_slab_ang": ["Ti 2.55, Ti 2.73, Ti 2.73", "Ti 2.53, Ti 2.73, Ti 2.73"], "heights_over_the_clean_slab's_highest_atom_but_H_ang": [2.02, 1.99], "largest_move_of_a_slab_atom_but_H_ang": 0.2, "atoms'_Hirshfeld_moments_muB": [0.0, 0.0], "moment_of_the_cell_muB": 12.3, "work_function_eV": 3.97, "binding_within_the_cluster_lifted_off_and_frozen_eV": 4.39, "binding_of_that_frozen_cluster_to_the_slab_eV": 8.91, "distance_to_its_periodic_image_ang": 9.7, "atoms_from_its_middle_ang": ["Nb -1.01 -0.58 0.01", "Nb 1.01 0.58 -0.01"], "nearest_slab_atoms_ang": ["Ti 2.12 1.21 -2.20", "Ti -2.15 -1.25 -2.16", "Ti -0.73 1.21 -2.03", "Ti 0.69 -1.25 -2.02"]}}, "lone_adatom": {"binding_against_the_free_atom_eV": {"PBEsol": 6.11, "r²SCAN+rVV10": 5.19, "RPBE": 4.96}, "in_PBEsol": {"each_atom's_nearest_in_the_slab_ang": ["Ti 2.27"], "heights_over_the_clean_slab's_highest_atom_but_H_ang": [1.71], "largest_move_of_a_slab_atom_but_H_ang": 0.43, "atoms'_Hirshfeld_moments_muB": [0.7], "moment_of_the_cell_muB": 15.3, "work_function_eV": 4.2}}, "free_atom's_unpaired_electrons": {"PBEsol": 5.0, "r²SCAN+rVV10": 5.0, "RPBE": 5.0}, "bulk_metal_cohesive_energy_eV": {"PBEsol": 7.7, "r²SCAN+rVV10": 6.76, "RPBE": 6.39}, "clean_slab_in_PBEsol": {"work_function_eV": 4.47}, "notes_on_the_results": {"doubts": ["Under the flat cluster, the slab's own moment changed by -5 μB in PBEsol.", "The program questioned the state or energy of the lone adatom in PBEsol (unconfirmed_state), the flat cluster in PBEsol (unconfirmed_state), the clean slab in PBEsol (unconfirmed_state) and the free atom in PBEsol (fractionally_occupied_shell).", "The clean slab is magnetic in PBEsol, r²SCAN+rVV10 and RPBE, which may be an artefact, and the energies there include whatever of that magnetism the metal quenches."]}, "run_times": ["search for a cluster's structures on the learned potential PET-MAD-S v1.6.0, 2 runs (65 to 66 atoms): 135 to 202 s each on 8 vCPUs (AMD EPYC, Intel Xeon).", "search for a cluster's structures on the learned potential PET-OMat-S v1.0.0, 2 runs (65 to 66 atoms): 123 to 166 s each on 8 vCPUs (AMD EPYC, Intel Xeon).", "PBEsol points of a first look at a cluster (first steps chosen on PET-MAD-S v1.6.0, corrected to them), in the DFT code, 5 runs (65 to 66 atoms): 20 to 22 s each on one H100.", "PBEsol points of a first look at a cluster (first steps chosen on PET-OMat-S v1.0.0, corrected to them), in the DFT code, 6 runs (65 to 66 atoms): 18 to 21 s each on one H100.", "PBEsol points that relax a cluster (first steps chosen on PET-MAD-S v1.6.0, corrected to them), in the DFT code, 2 runs (65 to 66 atoms): 23 to 25 s each on one H100.", "PBEsol points that relax a cluster (first steps chosen on PET-OMat-S v1.0.0, corrected to them), in the DFT code, 2 runs (66 atoms): 22 s each on one H100.", "PBEsol points that relax a cluster, with the search for lower states (first steps chosen on PET-MAD-S v1.6.0, corrected to them), in the DFT code, 3 runs (65 to 66 atoms): 65 to 76 s each on one H100.", "PBEsol points that relax a cluster, with the search for lower states (first steps chosen on PET-OMat-S v1.0.0, corrected to them), in the DFT code (66 atoms): 103 s on one H100.", "r²SCAN+rVV10 points that relax a cluster, with the search for lower states (first steps chosen on PET-MAD-S v1.6.0, corrected to them), in the DFT code, 2 runs (65 to 66 atoms): 51 to 64 s each on one H100.", "RPBE points that relax a cluster, with the search for lower states (first steps chosen on PET-MAD-S v1.6.0, corrected to them), in the DFT code, 2 runs (65 to 66 atoms): 44 to 47 s each on one H100.", "PBEsol single points of a cluster lifted off its slab, with the search for lower states, in the DFT code (2 atoms): 9 s on one H100.", "r²SCAN+rVV10 relaxation of a bulk metal in the DFT code, 2 runs (1 to 2 atoms): 10 to 12 s each on 8 vCPUs (AMD EPYC).", "r²SCAN+rVV10 relaxation of a clean slab (64 atoms): 1,666 s on 16 vCPUs (AMD EPYC).", "PBEsol relaxation of a bulk metal in the DFT code, 2 runs (1 to 2 atoms): 8 to 9 s each on 8 vCPUs (AMD EPYC).", "PBEsol relaxation of a clean slab, 2 runs (64 atoms): 190 to 1,103 s each on 16 vCPUs (AMD EPYC).", "test of whether clusters break a slab's bonds, on the learned potential PET-MAD-S v1.6.0 (68 atoms): 90 s on 4 vCPUs (AMD EPYC).", "test of whether clusters break a slab's bonds, on the learned potential PET-OMat-S v1.0.0 (68 atoms): 84 s on 4 vCPUs (AMD EPYC).", "RPBE relaxation of a bulk metal in the DFT code, 2 runs (1 to 2 atoms): 8 to 9 s each on 8 vCPUs (AMD EPYC).", "RPBE relaxation of a clean slab, 2 runs (64 atoms): 91 to 288 s each on 16 vCPUs (AMD EPYC).", "PBEsol single point of a clean slab, with the search for lower states, in the DFT code (64 atoms): 1,028 s on 16 vCPUs (AMD EPYC).", "PBEsol states of a free atom in the DFT code (1 atoms): 28 s on 8 vCPUs (AMD EPYC).", "r²SCAN+rVV10 single point of a clean slab, with the search for lower states, in the DFT code (64 atoms): 422 s on 16 vCPUs (AMD EPYC).", "r²SCAN+rVV10 states of a free atom in the DFT code (1 atoms): 89 s on 8 vCPUs (AMD EPYC).", "RPBE single point of a clean slab, with the search for lower states, in the DFT code (64 atoms): 314 s on 16 vCPUs (AMD EPYC).", "RPBE states of a free atom in the DFT code (1 atoms): 17 s on 8 vCPUs (AMD EPYC)."]}